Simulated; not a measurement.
{"series": "Adsorption of Hf(MeCp)2Me(OMe) on TiN(111)", "what_changes": "how the surface is ended", "about": "These values are gathered from the members' own records, and the series may have further members that aren't given here. A pair of members is compared in the methods that have both. The methods disagree on it if two put it in opposite orders, each by more than any stated margin, and it's otherwise too close to tell if one is within that margin. Signs are counted likewise. A percentage is null where the mean size is within the margin. Agreement between methods doesn't show that they're right.", "quantities": [{"quantity": "adsorption energy, in eV", "methods_and_checks": ["Plane-wave PAW DFT, with one adsorbate in a periodic slab's cell. A learned potential proposed the poses, r²SCAN+rVV10 relaxed the best, and the other functionals took its lowest structure, which they relaxed again on metals and left as it was elsewhere, so another form may be lower in them. Each value is for the lowest structure found in which the adsorbate stays whole, counted from the clean slab and the free adsorbate, and is negative for binding. A member that reacted in every start, or in effect in its lowest structure, is missing. Reactions weren't searched for and no barrier was calculated, so a member with no remark on a lower product may be only metastable too. Members can also differ in their cell, as each one's coverage shows, and unlike surfaces in their slab's thickness and in how fully they're ended."], "members": [{"member": "TiN(111), with a full layer of NH in the places of the next N", "note": "0.7 per nm²; no bond to the surface; its class is unchecked against measurements", "r²SCAN+rVV10": -0.87, "rev-vdW-DF2": -0.72, "vdW-DF2": -0.75}, {"member": "TiN(111), with a full layer of O in the places of the next N", "note": "0.7 per nm²; O bonded to the surface's Ti at 1.93 Å, with 3 Ti–N bonds of the slab opened; its class is unchecked against measurements", "r²SCAN+rVV10": -1.74, "rev-vdW-DF2": -1.49, "vdW-DF2": -2.1}, {"member": "TiN(111), with a full layer of O in the places of the next N, and H on one O in three", "note": "0.6 per nm²; hydrogen-bonded; its class is unchecked against measurements", "r²SCAN+rVV10": -1.29, "rev-vdW-DF2": -1.12, "vdW-DF2": -1.09}], "agreement": {"margin": 0.05, "all methods": {"on_each_member's_sign": {"agree": 3, "disagree": 0}, "on_each_pair's_order": {"agree": 3, "disagree": 0}}, "rev-vdW-DF2 against r²SCAN+rVV10": {"on_each_member's_sign": {"agree": 3, "disagree": 0}, "on_each_pair's_order": {"agree": 3, "disagree": 0}, "mean_difference": 0.19, "mean_absolute_difference_as_percent_of_the_mean_size": 14.6, "mean_absolute_difference_in_changes_between_members_as_percent_of_their_mean_size": 11.5}, "vdW-DF2 against r²SCAN+rVV10": {"on_each_member's_sign": {"agree": 3, "disagree": 0}, "on_each_pair's_order": {"agree": 3, "disagree": 0}, "mean_difference": -0.0133, "mean_absolute_difference_as_percent_of_the_mean_size": 17.4, "mean_absolute_difference_in_changes_between_members_as_percent_of_their_mean_size": 64.4}}}]}